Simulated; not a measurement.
{"series": "Adsorbed atoms at the A step (close-packed, with a square microfacet) on Ru(0001)", "what_changes": "the guest", "about": "These values are gathered from the members' own records, and the series may have further members that aren't given here. A pair of members is compared in the methods that have both. The methods disagree on it if two put it in opposite orders, each by more than any stated margin, and it's otherwise too close to tell if one is within that margin. Signs are counted likewise. A percentage is null where the mean size is within the margin. Agreement between methods doesn't show that they're right.", "quantities": [{"quantity": "the binding to the step, in eV", "methods_and_checks": ["Single points in VASP on PBEsol's structures, each stretched to the method's own bulk lattice, at 0 K and with no reconstruction. The method missed our check of whether guests gather at steps: r²SCAN+rVV10 matched 27 of 29 observations on our usual k-mesh, but so does always guessing steps. The cell's size is the largest numerical error that we found. In PBEsol tests of guests on Cu, Mo and Ru, terraces about 1.5 times as wide moved the binding by 0.01 to 0.12 eV, which is 5 to 40% of those over 0.1 eV."], "members": [{"member": "B", "r²SCAN+rVV10": 0.77, "PBEsol": 0.83, "RPBE": 0.71}, {"member": "Br", "r²SCAN+rVV10": 0.2, "PBEsol": 0.16, "RPBE": 0.29}, {"member": "C", "r²SCAN+rVV10": 0.07, "PBEsol": 0.17, "RPBE": 0.03}, {"member": "Cl", "r²SCAN+rVV10": 0.28, "PBEsol": 0.25, "RPBE": 0.37}, {"member": "F", "r²SCAN+rVV10": 0.53, "PBEsol": 0.54, "RPBE": 0.56}, {"member": "H", "r²SCAN+rVV10": 0.01, "PBEsol": -0.04, "RPBE": 0.01}, {"member": "I", "r²SCAN+rVV10": 0.12, "PBEsol": 0.2, "RPBE": 0.16}, {"member": "N", "r²SCAN+rVV10": 0.06, "PBEsol": 0.05, "RPBE": 0.05}, {"member": "O", "r²SCAN+rVV10": 0.04, "PBEsol": 0.03, "RPBE": 0.03}, {"member": "P", "r²SCAN+rVV10": 0.77, "PBEsol": 0.85, "RPBE": 0.66}, {"member": "S", "r²SCAN+rVV10": 0.28, "PBEsol": 0.33, "RPBE": 0.17}, {"member": "Si", "r²SCAN+rVV10": 1.17, "PBEsol": 1.21, "RPBE": 1.05}], "agreement": {"margin": 0.05, "all methods": {"on_each_member's_sign": {"agree": 8, "disagree": 0, "too_close_to_tell": 4}, "on_each_pair's_order": {"agree": 52, "disagree": 2, "too_close_to_tell": 12}}, "PBEsol against r²SCAN+rVV10": {"on_each_member's_sign": {"agree": 9, "disagree": 0, "too_close_to_tell": 3}, "on_each_pair's_order": {"agree": 55, "disagree": 0, "too_close_to_tell": 11}, "mean_difference": 0.0233, "mean_absolute_difference_as_percent_of_the_mean_size": 13.0, "mean_absolute_difference_in_changes_between_members_as_percent_of_their_mean_size": 14.9}, "RPBE against r²SCAN+rVV10": {"on_each_member's_sign": {"agree": 8, "disagree": 0, "too_close_to_tell": 4}, "on_each_pair's_order": {"agree": 55, "disagree": 1, "too_close_to_tell": 10}, "mean_difference": -0.0175, "mean_absolute_difference_as_percent_of_the_mean_size": 16.5, "mean_absolute_difference_in_changes_between_members_as_percent_of_their_mean_size": 21.1}}}]}